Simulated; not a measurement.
{"formula": "TcP2O7", "space_group": "P2_1", "property": "Bader charges", "method": {"name": "r²SCAN, with Bader's analysis of the density", "program": "our DFT code", "known_error": "In our tests on over 100 crystals, our DFT code's and VASP's mean charges of an element differed by 0.01 e in the median, and by about 0.3 e at most, in perchlorates, where our DFT code's match a calculation with all the electrons."}, "notes": ["Sites are numbered by element in the order of the structure's list, and are given only where an element's atoms differ by 0.05 e or more.", "A Bader charge is not an oxidation state: in a salt it's usually smaller, and in an alloy it also counts how the atoms share the space.", "Our own script averages the atoms' charges, and gives any maximum of the density on a bond between two like atoms of a non-metal or metalloid to those atoms.", "The remaining notes are on the crystal's structure and ground state.", "r²SCAN can choose the wrong magnetic order, or give one to a crystal that really has none."], "caution": "The crystal's structure or ground state is in some doubt; see the notes after the results.", "structure": {"cell": {"a": 4.862, "b": 8.048, "c": 7.046, "beta": 106.9}, "sites": [["Tc", "2a", 0.2176, 0, 0.2282], ["P", "2a", 0.2255, 0.7348, 0.6068], ["P", "2a", 0.3949, 0.3145, 0.0072], ["O", "2a", 0.0421, 0.1902, 0.3345], ["O", "2a", 0.141, 0.8379, 0.4202], ["O", "2a", 0.1661, 0.4477, 0.9591], ["O", "2a", 0.2757, 0.14, 0.0113], ["O", "2a", 0.4109, 0.8155, 0.1273], ["O", "2a", 0.4054, 0.5817, 0.595], ["O", "2a", 0.4164, 0.8573, 0.7721]], "relaxed_in": "r²SCAN", "starting_structure": "a guess, made by putting other elements into another crystal's structure, and relaxing or resizing it with learned potentials"}, "values": {"mean_charges_e": {"Tc": 2.33, "P": 3.9, "O": -1.45}, "charges_of_unlike_sites_e": {"O1": -1.43, "O2": -1.43, "O3": -1.43, "O4": -1.41, "O5": -1.41, "O6": -1.42, "O7": -1.59}, "mean_basin_volumes_Å3": {"Tc": 10.5, "P": 2.8, "O": 15.7}}, "ground_state": {"method": "r²SCAN", "program": "our DFT code", "energy_above_hull_meV_per_atom": 0, "magnetic_order": "antiferromagnetic"}, "notes_on_the_results": {"notes": ["The basins leave out 4% of the cell, where the density is under 0.001 electrons per bohr³.", "The remaining notes are on the crystal's structure and ground state.", "Without a U, the gap in r²SCAN of a compound with moments on an open d shell can be several times too narrow."]}, "run_times": {"this_property": ["Our DFT code, r²SCAN single point with Bader charges (40 atoms, 72 k-points, spin-polarised): 2.2 min on 16 vCPUs (Intel Xeon)."]}}